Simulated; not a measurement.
{"series": "Thermal ALD from Mo(CO)6 and CH3OH", "what_changes": "the film or its face", "about": "These values are gathered from the members' own records, and the series may have further members that aren't given here. A pair of members is compared in the methods that have both. The methods disagree on it if two put it in opposite orders, each by more than any stated margin, and it's otherwise too close to tell if one is within that margin. Signs are counted likewise. A percentage is null where the mean size is within the margin. Agreement between methods doesn't show that they're right.", "quantities": [{"quantity": "the lowest temperature at which the precursor by itself goes on depositing its metal, or a carbide, nitride, oxide or phosphide of it, in K", "methods_and_checks": ["Our own mean-field simulations of thermal ALD on one face of the film, every 25 °C from 50 to 650 °C, with rate constants from plane-wave DFT: rev-vdW-DF2's structures and vibrations, and each functional's single points. Doses are 10 Pa of the precursor for 2 s and 100 Pa of each co-reactant for 10 s. optB88-vdW is close kin to rev-vdW-DF2, and RPBE has no dispersion, which can give a molecule a false barrier to landing. The model has only the film's own surface and buries free carbon only where a quantity says so, so it can miss the decomposition that ends a real window. It assumes that by-products never return, so that an uphill cycle can run, that a dose of Si or B limits itself, and that just one layer of a compound film can react in a cycle, and mixes freely. It also assumes that H and a co-reactant's own species don't crowd the precursor's, though in DFT's layers they do. Many windows rest on that, so a note gives rev-vdW-DF2's value with shared crowding where it differs. Each cycle has its own list of steps, whose choice can change a carbon-bearing precursor's growth hundreds of times, and decide whether there is any. A full layer can jam, since a step's products need their whole size in it, which can give a false lack of growth. Growth can be very sensitive to those sizes: making one residue 7% smaller cut one cycle's a hundredfold, and giving fragments that differ only in H their own sizes, in place of one, moved some onsets by over 200 K, in several functionals alike. Growth counts as the film's where it's near its composition, the precursor doesn't go on depositing with its residues, and no one foreign solid stays favoured, with over one atom a nm² of its foreign elements on the face, through all the doses (in unlimited growth, the precursor's) of the last cycle, or of most of the last ones where they swing. One usually is after some dose, so a real film may be impure. Growth doesn't count as self-limited where a longer dose of the precursor, or of a co-reactant with Al or Zn, was found to raise the deposit steeply, to several layers. All four functionals put every checked deposition from a halide, a carbonyl or RuO4 too far uphill, by about half of its enthalpy's mean size, so a lack of growth, or etching, may be false even where they agree. This model missed our pass mark against published processes (70% of each outcome right, and temperatures within 50 K, better than guessing their median and 75% in order). So did an earlier version, whose cases guided its changes. It ran at its own doses, on flat faces, and is fitted to no case, but wasn't built blind to any. Growth counted, self-limited or not, at any temperature that the paper tried, unless one foreign solid stayed favoured. The figures are rev-vdW-DF2's. Its new cases are too few for a pass. Of 6 processes that grew the metal, it grew it in 3, but all of those are just old cases with one more dose. In 6 that grew an oxide or a nitride, it grew no metal, but nothing else either. For 7 precursors, its temperatures of decomposition were a mean 219 K from the published ones (42% of the absolute temperature; +162 K with its sign), or 120 K (23%; +40 K) if their carbon can become graphite, against 85 K for guessing their median. Many of the published ones are only upper bounds, and one is disputed. On the old cases, which are no test of the changes, it grew the metal in 19 of the 24 that did (RPBE in 4, and rev-vdW-DF2 in 2 if every adsorbate crowds every other), and wrongly in 3 of the 11 that didn't. It was off by 78 K (16%; +58 K) in 18 lowest reported temperatures of growth, against 47 K for guessing, and by 267 K (50%; +255 K) in 8 of decomposition, or 126 K (24%; +37 K) with graphite, against 86 K. Temperatures outside 50 to 650 °C count as those ends, and without graphite 9 of the 15 precursors didn't decompose below 650 °C. Most of the processes that grew the metal burn the ligands of Ru, Rh or Ir, and none confirms the model's growth from a chloride, or of a silicide or an aluminide. The model also missed our pass mark on published processes for Co, Cu, Ni, Pt, W and four nitrides, with no silicide or aluminide among them. They were listed beforehand, but the model was then changed after runs on closely related cycles, and a few weren't calculated. In rev-vdW-DF2 it grew the metal in 13 of 15 that did (7 if every adsorbate crowds every other, and 4 in RPBE), though two of those were only a Cu precursor's own decomposition. The count stayed at 13 until more of nitrogen's steps were added, which made it 14, but that came after these results had been seen, so the gain is no test. It grew the metal in just 2 of 12 more that had been set aside as poorer tests. It grew a conducting nitride in 2 of 10 that did, and only from 450 °C. Of 28 that gave an oxide, another nitride or nothing, it wrongly grew the conductor in 11 (4 with that crowding), and nothing in 14. With O₂ or O₃ as the only co-reactant, all 12 processes of Co, Cu, Ni and W really gave oxides, but it gave the metal in 7. It was off by a mean 122 K (23% of the absolute temperature; +89 K with its sign) in 11 lowest reported temperatures of growth, most of all on the nitrides, against 79 K for guessing their median. In 11 temperatures of decomposition, many only bounds and none on Cu or Ni, it was off by 264 K (51%; +264 K), or 135 K (26%; +84 K) with graphite, against 66 K. Those figures count as 650 °C the 2 that didn't grow below that, and the 7 that didn't decompose (1 with graphite)."], "members": [{"member": "Mo(110)", "note": "Perhaps lower in RPBE. The precursor's carbon has no sink in the model's main runs, so any that stays shuts the face, and limits the growth by assumption. A lack of deposition by the precursor alone, or a window's upper end, is therefore no sign that it's stable. In the other limit, if its carbon can also become graphite with no barrier, which may be too easy, the precursor alone first goes on depositing at 125 °C in rev-vdW-DF2. Only bare C atoms and chains become graphite, so any other fragments can jam the face, and delay that by over 100 K. Near or below the simulated amounts of C* and O*, DFT's layers rebuild the face or react, so their saturation is unsure, and a real face may go on reacting.", "rev-vdW-DF2": 398.0, "r²SCAN+rVV10": 423.0, "optB88-vdW": 398.0, "RPBE": 323.0}, {"member": "Mo(111)", "note": "The precursor's carbon has no sink in the model's main runs, so any that stays shuts the face, and limits the growth by assumption. A lack of deposition by the precursor alone, or a window's upper end, is therefore no sign that it's stable. In the other limit, if its carbon can also become graphite with no barrier, which may be too easy, the precursor alone first goes on depositing at 100 °C in rev-vdW-DF2. Only bare C atoms and chains become graphite, so any other fragments can jam the face, and delay that by over 100 K. In r²SCAN+rVV10 the equations couldn't be integrated at some temperatures up to 400 °C, which count as giving no growth.", "rev-vdW-DF2": 373.0, "r²SCAN+rVV10": 373.0, "optB88-vdW": 373.0, "RPBE": 498.0}, {"member": "Mo(321)", "note": "Perhaps lower in RPBE. In the model all sites are alike, and each fragment and top has the best place that was found, so on this face every site can act as the step's edge, and the terraces have no paths of their own. The precursor's carbon has no sink in the model's main runs, so any that stays shuts the face, and limits the growth by assumption. A lack of deposition by the precursor alone, or a window's upper end, is therefore no sign that it's stable. In the other limit, if its carbon can also become graphite with no barrier, which may be too easy, the precursor alone first goes on depositing at 100 °C in rev-vdW-DF2. Only bare C atoms and chains become graphite, so any other fragments can jam the face, and delay that by over 100 K. Near or below the simulated amounts of C*, DFT's layers rebuild the face or react, so their saturation is unsure, and a real face may go on reacting.", "rev-vdW-DF2": 373.0, "r²SCAN+rVV10": 423.0, "optB88-vdW": 373.0, "RPBE": 323.0}], "agreement": {"margin": 25.0, "all methods but RPBE": {"on_each_member's_sign": {"agree": 3, "disagree": 0}, "on_each_pair's_order": {"agree": 0, "disagree": 0, "too_close_to_tell": 3}}, "all methods": {"on_each_member's_sign": {"agree": 3, "disagree": 0}, "on_each_pair's_order": {"agree": 0, "disagree": 2, "too_close_to_tell": 1}}, "r²SCAN+rVV10 against rev-vdW-DF2": {"on_each_member's_sign": {"agree": 3, "disagree": 0}, "on_each_pair's_order": {"agree": 0, "disagree": 0, "too_close_to_tell": 3}, "mean_difference": 25.0, "mean_absolute_difference_as_percent_of_the_mean_size": 6.6, "mean_absolute_difference_in_changes_between_members_as_percent_of_their_mean_size": null}, "optB88-vdW against rev-vdW-DF2": {"on_each_member's_sign": {"agree": 3, "disagree": 0}, "on_each_pair's_order": {"agree": 0, "disagree": 0, "too_close_to_tell": 3}, "mean_difference": 0.0, "mean_absolute_difference_as_percent_of_the_mean_size": 0.0, "mean_absolute_difference_in_changes_between_members_as_percent_of_their_mean_size": null}, "RPBE against rev-vdW-DF2": {"on_each_member's_sign": {"agree": 3, "disagree": 0}, "on_each_pair's_order": {"agree": 0, "disagree": 0, "too_close_to_tell": 3}, "mean_difference": 0.0, "mean_absolute_difference_as_percent_of_the_mean_size": 21.9, "mean_absolute_difference_in_changes_between_members_as_percent_of_their_mean_size": null}}}, {"quantity": "the lowest temperature at which one dose of the precursor by itself leaves a C atom a nm² in broken ligands, in K", "methods_and_checks": ["Our own mean-field simulations of thermal ALD on one face of the film, every 25 °C from 50 to 650 °C, with rate constants from plane-wave DFT: rev-vdW-DF2's structures and vibrations, and each functional's single points. Doses are 10 Pa of the precursor for 2 s and 100 Pa of each co-reactant for 10 s. optB88-vdW is close kin to rev-vdW-DF2, and RPBE has no dispersion, which can give a molecule a false barrier to landing. The model has only the film's own surface and buries free carbon only where a quantity says so, so it can miss the decomposition that ends a real window. It assumes that by-products never return, so that an uphill cycle can run, that a dose of Si or B limits itself, and that just one layer of a compound film can react in a cycle, and mixes freely. It also assumes that H and a co-reactant's own species don't crowd the precursor's, though in DFT's layers they do. Many windows rest on that, so a note gives rev-vdW-DF2's value with shared crowding where it differs. Each cycle has its own list of steps, whose choice can change a carbon-bearing precursor's growth hundreds of times, and decide whether there is any. A full layer can jam, since a step's products need their whole size in it, which can give a false lack of growth. Growth can be very sensitive to those sizes: making one residue 7% smaller cut one cycle's a hundredfold, and giving fragments that differ only in H their own sizes, in place of one, moved some onsets by over 200 K, in several functionals alike. Growth counts as the film's where it's near its composition, the precursor doesn't go on depositing with its residues, and no one foreign solid stays favoured, with over one atom a nm² of its foreign elements on the face, through all the doses (in unlimited growth, the precursor's) of the last cycle, or of most of the last ones where they swing. One usually is after some dose, so a real film may be impure. Growth doesn't count as self-limited where a longer dose of the precursor, or of a co-reactant with Al or Zn, was found to raise the deposit steeply, to several layers. All four functionals put every checked deposition from a halide, a carbonyl or RuO4 too far uphill, by about half of its enthalpy's mean size, so a lack of growth, or etching, may be false even where they agree. This model missed our pass mark against published processes (70% of each outcome right, and temperatures within 50 K, better than guessing their median and 75% in order). So did an earlier version, whose cases guided its changes. It ran at its own doses, on flat faces, and is fitted to no case, but wasn't built blind to any. Growth counted, self-limited or not, at any temperature that the paper tried, unless one foreign solid stayed favoured. The figures are rev-vdW-DF2's. Its new cases are too few for a pass. Of 6 processes that grew the metal, it grew it in 3, but all of those are just old cases with one more dose. In 6 that grew an oxide or a nitride, it grew no metal, but nothing else either. For 7 precursors, its temperatures of decomposition were a mean 219 K from the published ones (42% of the absolute temperature; +162 K with its sign), or 120 K (23%; +40 K) if their carbon can become graphite, against 85 K for guessing their median. Many of the published ones are only upper bounds, and one is disputed. On the old cases, which are no test of the changes, it grew the metal in 19 of the 24 that did (RPBE in 4, and rev-vdW-DF2 in 2 if every adsorbate crowds every other), and wrongly in 3 of the 11 that didn't. It was off by 78 K (16%; +58 K) in 18 lowest reported temperatures of growth, against 47 K for guessing, and by 267 K (50%; +255 K) in 8 of decomposition, or 126 K (24%; +37 K) with graphite, against 86 K. Temperatures outside 50 to 650 °C count as those ends, and without graphite 9 of the 15 precursors didn't decompose below 650 °C. Most of the processes that grew the metal burn the ligands of Ru, Rh or Ir, and none confirms the model's growth from a chloride, or of a silicide or an aluminide. The model also missed our pass mark on published processes for Co, Cu, Ni, Pt, W and four nitrides, with no silicide or aluminide among them. They were listed beforehand, but the model was then changed after runs on closely related cycles, and a few weren't calculated. In rev-vdW-DF2 it grew the metal in 13 of 15 that did (7 if every adsorbate crowds every other, and 4 in RPBE), though two of those were only a Cu precursor's own decomposition. The count stayed at 13 until more of nitrogen's steps were added, which made it 14, but that came after these results had been seen, so the gain is no test. It grew the metal in just 2 of 12 more that had been set aside as poorer tests. It grew a conducting nitride in 2 of 10 that did, and only from 450 °C. Of 28 that gave an oxide, another nitride or nothing, it wrongly grew the conductor in 11 (4 with that crowding), and nothing in 14. With O₂ or O₃ as the only co-reactant, all 12 processes of Co, Cu, Ni and W really gave oxides, but it gave the metal in 7. It was off by a mean 122 K (23% of the absolute temperature; +89 K with its sign) in 11 lowest reported temperatures of growth, most of all on the nitrides, against 79 K for guessing their median. In 11 temperatures of decomposition, many only bounds and none on Cu or Ni, it was off by 264 K (51%; +264 K), or 135 K (26%; +84 K) with graphite, against 66 K. Those figures count as 650 °C the 2 that didn't grow below that, and the 7 that didn't decompose (1 with graphite)."], "members": [{"member": "Mo(110)", "note": "The precursor's carbon has no sink in the model's main runs, so any that stays shuts the face, and limits the growth by assumption. A lack of deposition by the precursor alone, or a window's upper end, is therefore no sign that it's stable. In the other limit, if its carbon can also become graphite with no barrier, which may be too easy, the precursor alone first goes on depositing at 125 °C in rev-vdW-DF2. Only bare C atoms and chains become graphite, so any other fragments can jam the face, and delay that by over 100 K. Near or below the simulated amounts of C* and O*, DFT's layers rebuild the face or react, so their saturation is unsure, and a real face may go on reacting.", "rev-vdW-DF2": 473.0, "r²SCAN+rVV10": 523.0, "optB88-vdW": 448.0, "RPBE": 398.0}, {"member": "Mo(111)", "note": "The precursor's carbon has no sink in the model's main runs, so any that stays shuts the face, and limits the growth by assumption. A lack of deposition by the precursor alone, or a window's upper end, is therefore no sign that it's stable. In the other limit, if its carbon can also become graphite with no barrier, which may be too easy, the precursor alone first goes on depositing at 100 °C in rev-vdW-DF2. Only bare C atoms and chains become graphite, so any other fragments can jam the face, and delay that by over 100 K. In r²SCAN+rVV10 the equations couldn't be integrated at some temperatures up to 400 °C, which count as giving no growth.", "rev-vdW-DF2": 373.0, "r²SCAN+rVV10": 373.0, "optB88-vdW": 373.0, "RPBE": 398.0}, {"member": "Mo(321)", "note": "Perhaps lower in RPBE. In the model all sites are alike, and each fragment and top has the best place that was found, so on this face every site can act as the step's edge, and the terraces have no paths of their own. The precursor's carbon has no sink in the model's main runs, so any that stays shuts the face, and limits the growth by assumption. A lack of deposition by the precursor alone, or a window's upper end, is therefore no sign that it's stable. In the other limit, if its carbon can also become graphite with no barrier, which may be too easy, the precursor alone first goes on depositing at 100 °C in rev-vdW-DF2. Only bare C atoms and chains become graphite, so any other fragments can jam the face, and delay that by over 100 K. Near or below the simulated amounts of C*, DFT's layers rebuild the face or react, so their saturation is unsure, and a real face may go on reacting.", "rev-vdW-DF2": 348.0, "r²SCAN+rVV10": 373.0, "optB88-vdW": 348.0, "RPBE": 323.0}], "agreement": {"margin": 25.0, "all methods but RPBE": {"on_each_member's_sign": {"agree": 3, "disagree": 0}, "on_each_pair's_order": {"agree": 2, "disagree": 0, "too_close_to_tell": 1}}, "all methods": {"on_each_member's_sign": {"agree": 3, "disagree": 0}, "on_each_pair's_order": {"agree": 1, "disagree": 0, "too_close_to_tell": 2}}, "r²SCAN+rVV10 against rev-vdW-DF2": {"on_each_member's_sign": {"agree": 3, "disagree": 0}, "on_each_pair's_order": {"agree": 2, "disagree": 0, "too_close_to_tell": 1}, "mean_difference": 25.0, "mean_absolute_difference_as_percent_of_the_mean_size": 6.3, "mean_absolute_difference_in_changes_between_members_as_percent_of_their_mean_size": 40.0}, "optB88-vdW against rev-vdW-DF2": {"on_each_member's_sign": {"agree": 3, "disagree": 0}, "on_each_pair's_order": {"agree": 2, "disagree": 0, "too_close_to_tell": 1}, "mean_difference": -8.33, "mean_absolute_difference_as_percent_of_the_mean_size": 2.1, "mean_absolute_difference_in_changes_between_members_as_percent_of_their_mean_size": 20.0}, "RPBE against rev-vdW-DF2": {"on_each_member's_sign": {"agree": 3, "disagree": 0}, "on_each_pair's_order": {"agree": 1, "disagree": 0, "too_close_to_tell": 2}, "mean_difference": -25.0, "mean_absolute_difference_as_percent_of_the_mean_size": 10.5, "mean_absolute_difference_in_changes_between_members_as_percent_of_their_mean_size": 80.0}}}, {"quantity": "the lowest temperature at which the precursor by itself goes on depositing if its carbon can also become graphite with no barrier, in K", "methods_and_checks": ["Our own mean-field simulations of thermal ALD on one face of the film, every 25 °C from 50 to 650 °C, with rate constants from plane-wave DFT: rev-vdW-DF2's structures and vibrations, and each functional's single points. Doses are 10 Pa of the precursor for 2 s and 100 Pa of each co-reactant for 10 s. optB88-vdW is close kin to rev-vdW-DF2, and RPBE has no dispersion, which can give a molecule a false barrier to landing. The model has only the film's own surface and buries free carbon only where a quantity says so, so it can miss the decomposition that ends a real window. It assumes that by-products never return, so that an uphill cycle can run, that a dose of Si or B limits itself, and that just one layer of a compound film can react in a cycle, and mixes freely. It also assumes that H and a co-reactant's own species don't crowd the precursor's, though in DFT's layers they do. Many windows rest on that, so a note gives rev-vdW-DF2's value with shared crowding where it differs. Each cycle has its own list of steps, whose choice can change a carbon-bearing precursor's growth hundreds of times, and decide whether there is any. A full layer can jam, since a step's products need their whole size in it, which can give a false lack of growth. Growth can be very sensitive to those sizes: making one residue 7% smaller cut one cycle's a hundredfold, and giving fragments that differ only in H their own sizes, in place of one, moved some onsets by over 200 K, in several functionals alike. Growth counts as the film's where it's near its composition, the precursor doesn't go on depositing with its residues, and no one foreign solid stays favoured, with over one atom a nm² of its foreign elements on the face, through all the doses (in unlimited growth, the precursor's) of the last cycle, or of most of the last ones where they swing. One usually is after some dose, so a real film may be impure. Growth doesn't count as self-limited where a longer dose of the precursor, or of a co-reactant with Al or Zn, was found to raise the deposit steeply, to several layers. All four functionals put every checked deposition from a halide, a carbonyl or RuO4 too far uphill, by about half of its enthalpy's mean size, so a lack of growth, or etching, may be false even where they agree. This model missed our pass mark against published processes (70% of each outcome right, and temperatures within 50 K, better than guessing their median and 75% in order). So did an earlier version, whose cases guided its changes. It ran at its own doses, on flat faces, and is fitted to no case, but wasn't built blind to any. Growth counted, self-limited or not, at any temperature that the paper tried, unless one foreign solid stayed favoured. The figures are rev-vdW-DF2's. Its new cases are too few for a pass. Of 6 processes that grew the metal, it grew it in 3, but all of those are just old cases with one more dose. In 6 that grew an oxide or a nitride, it grew no metal, but nothing else either. For 7 precursors, its temperatures of decomposition were a mean 219 K from the published ones (42% of the absolute temperature; +162 K with its sign), or 120 K (23%; +40 K) if their carbon can become graphite, against 85 K for guessing their median. Many of the published ones are only upper bounds, and one is disputed. On the old cases, which are no test of the changes, it grew the metal in 19 of the 24 that did (RPBE in 4, and rev-vdW-DF2 in 2 if every adsorbate crowds every other), and wrongly in 3 of the 11 that didn't. It was off by 78 K (16%; +58 K) in 18 lowest reported temperatures of growth, against 47 K for guessing, and by 267 K (50%; +255 K) in 8 of decomposition, or 126 K (24%; +37 K) with graphite, against 86 K. Temperatures outside 50 to 650 °C count as those ends, and without graphite 9 of the 15 precursors didn't decompose below 650 °C. Most of the processes that grew the metal burn the ligands of Ru, Rh or Ir, and none confirms the model's growth from a chloride, or of a silicide or an aluminide. The model also missed our pass mark on published processes for Co, Cu, Ni, Pt, W and four nitrides, with no silicide or aluminide among them. They were listed beforehand, but the model was then changed after runs on closely related cycles, and a few weren't calculated. In rev-vdW-DF2 it grew the metal in 13 of 15 that did (7 if every adsorbate crowds every other, and 4 in RPBE), though two of those were only a Cu precursor's own decomposition. The count stayed at 13 until more of nitrogen's steps were added, which made it 14, but that came after these results had been seen, so the gain is no test. It grew the metal in just 2 of 12 more that had been set aside as poorer tests. It grew a conducting nitride in 2 of 10 that did, and only from 450 °C. Of 28 that gave an oxide, another nitride or nothing, it wrongly grew the conductor in 11 (4 with that crowding), and nothing in 14. With O₂ or O₃ as the only co-reactant, all 12 processes of Co, Cu, Ni and W really gave oxides, but it gave the metal in 7. It was off by a mean 122 K (23% of the absolute temperature; +89 K with its sign) in 11 lowest reported temperatures of growth, most of all on the nitrides, against 79 K for guessing their median. In 11 temperatures of decomposition, many only bounds and none on Cu or Ni, it was off by 264 K (51%; +264 K), or 135 K (26%; +84 K) with graphite, against 66 K. Those figures count as 650 °C the 2 that didn't grow below that, and the 7 that didn't decompose (1 with graphite)."], "members": [{"member": "Mo(110)", "note": "Perhaps lower in RPBE. The precursor's carbon has no sink in the model's main runs, so any that stays shuts the face, and limits the growth by assumption. A lack of deposition by the precursor alone, or a window's upper end, is therefore no sign that it's stable. In the other limit, if its carbon can also become graphite with no barrier, which may be too easy, the precursor alone first goes on depositing at 125 °C in rev-vdW-DF2. Only bare C atoms and chains become graphite, so any other fragments can jam the face, and delay that by over 100 K. Near or below the simulated amounts of C* and O*, DFT's layers rebuild the face or react, so their saturation is unsure, and a real face may go on reacting.", "rev-vdW-DF2": 398.0, "r²SCAN+rVV10": 423.0, "optB88-vdW": 398.0, "RPBE": 323.0}, {"member": "Mo(111)", "note": "The precursor's carbon has no sink in the model's main runs, so any that stays shuts the face, and limits the growth by assumption. A lack of deposition by the precursor alone, or a window's upper end, is therefore no sign that it's stable. In the other limit, if its carbon can also become graphite with no barrier, which may be too easy, the precursor alone first goes on depositing at 100 °C in rev-vdW-DF2. Only bare C atoms and chains become graphite, so any other fragments can jam the face, and delay that by over 100 K. In r²SCAN+rVV10 the equations couldn't be integrated at some temperatures up to 400 °C, which count as giving no growth.", "rev-vdW-DF2": 373.0, "r²SCAN+rVV10": 373.0, "optB88-vdW": 373.0, "RPBE": 498.0}, {"member": "Mo(321)", "note": "Perhaps lower in RPBE. In the model all sites are alike, and each fragment and top has the best place that was found, so on this face every site can act as the step's edge, and the terraces have no paths of their own. The precursor's carbon has no sink in the model's main runs, so any that stays shuts the face, and limits the growth by assumption. A lack of deposition by the precursor alone, or a window's upper end, is therefore no sign that it's stable. In the other limit, if its carbon can also become graphite with no barrier, which may be too easy, the precursor alone first goes on depositing at 100 °C in rev-vdW-DF2. Only bare C atoms and chains become graphite, so any other fragments can jam the face, and delay that by over 100 K. Near or below the simulated amounts of C*, DFT's layers rebuild the face or react, so their saturation is unsure, and a real face may go on reacting.", "rev-vdW-DF2": 373.0, "r²SCAN+rVV10": 423.0, "optB88-vdW": 373.0, "RPBE": 323.0}], "agreement": {"margin": 25.0, "all methods but RPBE": {"on_each_member's_sign": {"agree": 3, "disagree": 0}, "on_each_pair's_order": {"agree": 0, "disagree": 0, "too_close_to_tell": 3}}, "all methods": {"on_each_member's_sign": {"agree": 3, "disagree": 0}, "on_each_pair's_order": {"agree": 0, "disagree": 2, "too_close_to_tell": 1}}, "r²SCAN+rVV10 against rev-vdW-DF2": {"on_each_member's_sign": {"agree": 3, "disagree": 0}, "on_each_pair's_order": {"agree": 0, "disagree": 0, "too_close_to_tell": 3}, "mean_difference": 25.0, "mean_absolute_difference_as_percent_of_the_mean_size": 6.6, "mean_absolute_difference_in_changes_between_members_as_percent_of_their_mean_size": null}, "optB88-vdW against rev-vdW-DF2": {"on_each_member's_sign": {"agree": 3, "disagree": 0}, "on_each_pair's_order": {"agree": 0, "disagree": 0, "too_close_to_tell": 3}, "mean_difference": 0.0, "mean_absolute_difference_as_percent_of_the_mean_size": 0.0, "mean_absolute_difference_in_changes_between_members_as_percent_of_their_mean_size": null}, "RPBE against rev-vdW-DF2": {"on_each_member's_sign": {"agree": 3, "disagree": 0}, "on_each_pair's_order": {"agree": 0, "disagree": 0, "too_close_to_tell": 3}, "mean_difference": 0.0, "mean_absolute_difference_as_percent_of_the_mean_size": 21.9, "mean_absolute_difference_in_changes_between_members_as_percent_of_their_mean_size": null}}}, {"quantity": "the width of the film's window of self-limited growth up to 400 °C, in K (25 for each temperature in it)", "methods_and_checks": ["Our own mean-field simulations of thermal ALD on one face of the film, every 25 °C from 50 to 650 °C, with rate constants from plane-wave DFT: rev-vdW-DF2's structures and vibrations, and each functional's single points. Doses are 10 Pa of the precursor for 2 s and 100 Pa of each co-reactant for 10 s. optB88-vdW is close kin to rev-vdW-DF2, and RPBE has no dispersion, which can give a molecule a false barrier to landing. The model has only the film's own surface and buries free carbon only where a quantity says so, so it can miss the decomposition that ends a real window. It assumes that by-products never return, so that an uphill cycle can run, that a dose of Si or B limits itself, and that just one layer of a compound film can react in a cycle, and mixes freely. It also assumes that H and a co-reactant's own species don't crowd the precursor's, though in DFT's layers they do. Many windows rest on that, so a note gives rev-vdW-DF2's value with shared crowding where it differs. Each cycle has its own list of steps, whose choice can change a carbon-bearing precursor's growth hundreds of times, and decide whether there is any. A full layer can jam, since a step's products need their whole size in it, which can give a false lack of growth. Growth can be very sensitive to those sizes: making one residue 7% smaller cut one cycle's a hundredfold, and giving fragments that differ only in H their own sizes, in place of one, moved some onsets by over 200 K, in several functionals alike. Growth counts as the film's where it's near its composition, the precursor doesn't go on depositing with its residues, and no one foreign solid stays favoured, with over one atom a nm² of its foreign elements on the face, through all the doses (in unlimited growth, the precursor's) of the last cycle, or of most of the last ones where they swing. One usually is after some dose, so a real film may be impure. Growth doesn't count as self-limited where a longer dose of the precursor, or of a co-reactant with Al or Zn, was found to raise the deposit steeply, to several layers. All four functionals put every checked deposition from a halide, a carbonyl or RuO4 too far uphill, by about half of its enthalpy's mean size, so a lack of growth, or etching, may be false even where they agree. This model missed our pass mark against published processes (70% of each outcome right, and temperatures within 50 K, better than guessing their median and 75% in order). So did an earlier version, whose cases guided its changes. It ran at its own doses, on flat faces, and is fitted to no case, but wasn't built blind to any. Growth counted, self-limited or not, at any temperature that the paper tried, unless one foreign solid stayed favoured. The figures are rev-vdW-DF2's. Its new cases are too few for a pass. Of 6 processes that grew the metal, it grew it in 3, but all of those are just old cases with one more dose. In 6 that grew an oxide or a nitride, it grew no metal, but nothing else either. For 7 precursors, its temperatures of decomposition were a mean 219 K from the published ones (42% of the absolute temperature; +162 K with its sign), or 120 K (23%; +40 K) if their carbon can become graphite, against 85 K for guessing their median. Many of the published ones are only upper bounds, and one is disputed. On the old cases, which are no test of the changes, it grew the metal in 19 of the 24 that did (RPBE in 4, and rev-vdW-DF2 in 2 if every adsorbate crowds every other), and wrongly in 3 of the 11 that didn't. It was off by 78 K (16%; +58 K) in 18 lowest reported temperatures of growth, against 47 K for guessing, and by 267 K (50%; +255 K) in 8 of decomposition, or 126 K (24%; +37 K) with graphite, against 86 K. Temperatures outside 50 to 650 °C count as those ends, and without graphite 9 of the 15 precursors didn't decompose below 650 °C. Most of the processes that grew the metal burn the ligands of Ru, Rh or Ir, and none confirms the model's growth from a chloride, or of a silicide or an aluminide. The model also missed our pass mark on published processes for Co, Cu, Ni, Pt, W and four nitrides, with no silicide or aluminide among them. They were listed beforehand, but the model was then changed after runs on closely related cycles, and a few weren't calculated. In rev-vdW-DF2 it grew the metal in 13 of 15 that did (7 if every adsorbate crowds every other, and 4 in RPBE), though two of those were only a Cu precursor's own decomposition. The count stayed at 13 until more of nitrogen's steps were added, which made it 14, but that came after these results had been seen, so the gain is no test. It grew the metal in just 2 of 12 more that had been set aside as poorer tests. It grew a conducting nitride in 2 of 10 that did, and only from 450 °C. Of 28 that gave an oxide, another nitride or nothing, it wrongly grew the conductor in 11 (4 with that crowding), and nothing in 14. With O₂ or O₃ as the only co-reactant, all 12 processes of Co, Cu, Ni and W really gave oxides, but it gave the metal in 7. It was off by a mean 122 K (23% of the absolute temperature; +89 K with its sign) in 11 lowest reported temperatures of growth, most of all on the nitrides, against 79 K for guessing their median. In 11 temperatures of decomposition, many only bounds and none on Cu or Ni, it was off by 264 K (51%; +264 K), or 135 K (26%; +84 K) with graphite, against 66 K. Those figures count as 650 °C the 2 that didn't grow below that, and the 7 that didn't decompose (1 with graphite)."], "members": [{"member": "Mo(110)", "note": "The precursor's carbon has no sink in the model's main runs, so any that stays shuts the face, and limits the growth by assumption. A lack of deposition by the precursor alone, or a window's upper end, is therefore no sign that it's stable. In the other limit, if its carbon can also become graphite with no barrier, which may be too easy, the precursor alone first goes on depositing at 125 °C in rev-vdW-DF2. Only bare C atoms and chains become graphite, so any other fragments can jam the face, and delay that by over 100 K. Near or below the simulated amounts of C* and O*, DFT's layers rebuild the face or react, so their saturation is unsure, and a real face may go on reacting.", "rev-vdW-DF2": 0.0, "r²SCAN+rVV10": 0.0, "optB88-vdW": 0.0, "RPBE": 0.0}, {"member": "Mo(111)", "note": "The precursor's carbon has no sink in the model's main runs, so any that stays shuts the face, and limits the growth by assumption. A lack of deposition by the precursor alone, or a window's upper end, is therefore no sign that it's stable. In the other limit, if its carbon can also become graphite with no barrier, which may be too easy, the precursor alone first goes on depositing at 100 °C in rev-vdW-DF2. Only bare C atoms and chains become graphite, so any other fragments can jam the face, and delay that by over 100 K. In r²SCAN+rVV10 the equations couldn't be integrated at some temperatures up to 400 °C, which count as giving no growth.", "rev-vdW-DF2": 0.0, "r²SCAN+rVV10": 0.0, "optB88-vdW": 0.0, "RPBE": 0.0}, {"member": "Mo(321)", "note": "In the model all sites are alike, and each fragment and top has the best place that was found, so on this face every site can act as the step's edge, and the terraces have no paths of their own. The precursor's carbon has no sink in the model's main runs, so any that stays shuts the face, and limits the growth by assumption. A lack of deposition by the precursor alone, or a window's upper end, is therefore no sign that it's stable. In the other limit, if its carbon can also become graphite with no barrier, which may be too easy, the precursor alone first goes on depositing at 100 °C in rev-vdW-DF2. Only bare C atoms and chains become graphite, so any other fragments can jam the face, and delay that by over 100 K. Growth counts as self-limited at 200 °C in RPBE, though it's unlimited at a lower temperature. Only thresholds tell the two apart, so it may still rise in step with the dose. At 250 °C in r²SCAN+rVV10, where no growth is given, Mo starts to deposit within 200 more cycles, though perhaps not as the pure film. A functional was run so long at one temperature at most, so growth may start late at others too. Near or below the simulated amounts of C*, DFT's layers rebuild the face or react, so their saturation is unsure, and a real face may go on reacting.", "rev-vdW-DF2": 0.0, "r²SCAN+rVV10": 0.0, "optB88-vdW": 0.0, "RPBE": 0.0}], "agreement": {"margin": 25.0, "all methods but RPBE": {"on_each_member's_sign": {"agree": 0, "disagree": 0, "too_close_to_tell": 3}, "on_each_pair's_order": {"agree": 0, "disagree": 0, "too_close_to_tell": 3}}, "all methods": {"on_each_member's_sign": {"agree": 0, "disagree": 0, "too_close_to_tell": 3}, "on_each_pair's_order": {"agree": 0, "disagree": 0, "too_close_to_tell": 3}}, "r²SCAN+rVV10 against rev-vdW-DF2": {"on_each_member's_sign": {"agree": 0, "disagree": 0, "too_close_to_tell": 3}, "on_each_pair's_order": {"agree": 0, "disagree": 0, "too_close_to_tell": 3}, "mean_difference": 0.0, "mean_absolute_difference_as_percent_of_the_mean_size": null, "mean_absolute_difference_in_changes_between_members_as_percent_of_their_mean_size": null}, "optB88-vdW against rev-vdW-DF2": {"on_each_member's_sign": {"agree": 0, "disagree": 0, "too_close_to_tell": 3}, "on_each_pair's_order": {"agree": 0, "disagree": 0, "too_close_to_tell": 3}, "mean_difference": 0.0, "mean_absolute_difference_as_percent_of_the_mean_size": null, "mean_absolute_difference_in_changes_between_members_as_percent_of_their_mean_size": null}, "RPBE against rev-vdW-DF2": {"on_each_member's_sign": {"agree": 0, "disagree": 0, "too_close_to_tell": 3}, "on_each_pair's_order": {"agree": 0, "disagree": 0, "too_close_to_tell": 3}, "mean_difference": 0.0, "mean_absolute_difference_as_percent_of_the_mean_size": null, "mean_absolute_difference_in_changes_between_members_as_percent_of_their_mean_size": null}}}]}